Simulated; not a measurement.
{"material": "Pm-3m TiTc(100) on I4/mmm Sr₃Ti₂O₇(001)", "family": "metals on semiconductors and insulators", "design": {"substrate": "Sr3Ti2O7", "film": "TiTc", "fit": 1}, "method": "One abrupt interface between two stoichiometric slabs in vacuum, at 0 K, with the film strained to the substrate. Indices are on the axes of each space group's standard setting. Each crystal was relaxed beforehand in r²SCAN+rVV10 in VASP. The learned potential PET-MAD ranked its faces and endings, and with D3 chose the arrangement, and but for magnetic metals and some other magnets set the film's thinning and inner displacements and each slab's far face, which DFT holds as they are. r²SCAN+rVV10 in our DFT code (PAW, 480 eV, dipole correction) relaxed up to 6 Å on each side of the interface, and the same atoms of each slab alone, for up to three pairs of endings. The values are those of the pair with the highest work of separation less the cost of its two cuts, which is the potential's less what the bare slabs gain in DFT. Band edges are those of the unstrained bulk crystals in HSE06, plus any spin–orbit shift from r²SCAN in VASP, lined up by the atoms' potentials in each slab's middle, and followed to the interface along any field there.", "check_against_measurements": {"summary": "The barriers were compared with published measurements on 249 pairs, whatever face was measured and with a pair's two barriers related by its measured gap, and were 0.45 eV off for electrons and 0.53 for holes (root mean square), with the largest misses on wide gaps. Their differences between two substrates under one metal beat predicting none, though for electrons only narrowly without the gaps of over 5 eV, but those between two metals on one substrate didn't: they were 0.44 eV off against 0.38, though 70% of those measured at 0.2 eV or more had the right sign. The works were compared with those of 62 pairs, mostly from liquid drops on ceramics or glass and then raised by 28% (the median by which the solid metals' calculated surface energies exceed their liquids' measured surface tensions), and were 0.76 J/m² too high on average, most of all on nitrides, SiC and diamond, and their differences were worse than predicting none (1.04 against 0.54 J/m²). The dipole is unchecked. Where two metals' barriers were calculated to differ by 0.65 eV or more, the measured difference was typically a third of that, so a ranking of metals is the calculation's, and may not hold in real contacts. The 25 electron barriers that were calculated at 0.6 eV or less, with 1.5 eV or more for holes, were 0.5 eV too low on average. About a fifth of the library was added after this comparison: most of its magnets, ordered alloys and semimetals, every crystal of over 24 atoms, and those with Pr, Nd or a noble gas. Eleven electron barriers with those metals, seven of them Cr's, were then 0.77 eV off, or 0.43 without Cr on BN, which was 2.2 eV too low. Three more were stopped unfinished.", "properties": {"electron barrier": {"bar": "missed, with an error in a change of substrate of 0.63 eV, against a bar of 0.40 and 1.31 for predicting no change", "least_change_taken_as_resolved": "0.65 eV"}, "hole barrier": {"bar": "missed, with an error in a change of substrate of 0.80 eV, against a bar of 0.40 and 1.71 for predicting no change", "least_change_taken_as_resolved": "0.8 eV"}}, "failed": {"a barrier's change between two metals on one substrate": "an error of 0.44 eV, against a bar of 0.40 and 0.38 for predicting no change", "work of separation": "an error in a change of 1.04 J/m², against a bar of 0.45 and 0.54 for predicting no change"}}, "known_limit": "Against measurements of liquid metals on crystals with a gap, this method's works of separation did worse than predicting no change. They are those of ideal, clean faces, and can be many times the measured ones, above all on diamond, SiC and nitrides. Our DFT code often warns that a k-mesh, which is shifted off Γ, lacks the crystal's symmetry. For 107 bulk crystals with that warning, the HSE06 gaps were within 0.1 eV of VASP's. Its effect on the slabs is untested.", "warnings": ["Nothing tests how far the two crystals would react in time, or whether this interface could be grown. Other faces, endings or oxygen contents can give very different values."], "caution": "Some of these results are doubtful; see the notes after them.", "substrate": {"formula": "Sr3Ti2O7", "space_group": "I4/mmm", "lattice_lengths_A": [3.896, 3.896, 20.329], "face": "(001)", "cells_in_the_ending": 1, "outer_planes_before_relaxing": "SrO, TiO₂ at 2.0 Å", "on_the_relaxed_bare_face": "each element's outermost atom lies at a depth of 0.0 Å for O, 0.2 Å for Sr and 1.9 Å for Ti", "hse06_gap_eV": 3.45, "r2scan_rvv10_gap_without_spin_orbit_coupling_eV": 2.35, "spin_orbit_coupling_included": true, "bare_ionisation_energy_eV": 4.75, "bare_electron_affinity_eV": 1.3}, "film": {"formula": "TiTc", "space_group": "Pm-3m", "lattice_lengths_A": [3.088, 3.088, 3.088], "face": "(100)", "cells_in_the_ending": 1, "outer_planes_before_relaxing": "Tc, Ti at 1.5 Å", "on_the_relaxed_bare_face": "each element's outermost atom lies at a depth of 0.0 Å for Tc and 1.5 Å for Ti", "note": "The lattice lengths are the unstrained crystal's, and the bare levels the strained film's.", "bare_work_function_eV": 4.21}, "fit": "8 cells of TiTc(100) on 5 of Sr₃Ti₂O₇(001), with [01-1] along [2-10], in 75.9 Å² and 184 atoms; the film is strained by −0.3% and −0.3% in the plane and +0.4% along its normal", "values": {"electron_barrier_eV": 0.29, "hole_barrier_eV": 3.16, "work_of_separation_J_per_m2": 1.36, "shortest_distance_across_A": 2.06, "interface_dipole_eV": 2.62}, "standard_errors": {"electron_barrier_eV": 0.2, "hole_barrier_eV": 0.2, "interface_dipole_eV": 0.2}, "definitions": {"electron_barrier_eV": "The substrate's conduction edge less the Fermi level.", "hole_barrier_eV": "The Fermi level less the substrate's valence edge.", "work_of_separation_J_per_m2": "The energy to part the interface into two relaxed slabs, with the film still strained.", "shortest_distance_across_A": "The shortest distance between an atom of the substrate and one of the film.", "interface_dipole_eV": "How far joining raises the film's levels against the substrate's, from where a common vacuum level puts them.", "standard_errors": "Rough allowances for tied endings, a field in a slab, charge in r²SCAN's bands or a semimetal's gap on the k-mesh. They aren't statistical, and leave out the method's own error."}, "search": ["the learned potential PET-MAD, with D3's dispersion, relaxed 32 placings of 2 pairs of endings, and has a work of separation of 1.60 J/m² for this one", "Sr₃Ti₂O₇ ends, before relaxing and in one cell of its face, in SrO, TiO₂ at 2.0 Å", "TiTc ends, before relaxing and in one cell of its face, in Tc, Ti at 1.5 Å"], "other_endings": ["in the same DFT with TiTc ending in Ti, Tc at 1.5 Å, which ranks 0.42 J/m² behind: electron barrier −0.09 eV, hole barrier 3.54 eV, dipole +2.15 eV and work of separation 1.23 J/m², with a bare work function of 3.36 eV for TiTc and Ti–O nearest across (its joined cell's furthest atom, of O, moved 1.00 Å; less sure, for charge in r²SCAN's own bands, a negative barrier and the start of a reaction or of mixing)"], "bonding": "shortest distance across 2.06 Å (Tc–O, the film's atom first); contacts within 1.17 times their covalent radii and 0.7 Å of both atoms' shortest: Tc–O 6.6 per nm² at 2.06–2.17 Å, Tc–Sr 5.3 per nm² at 2.96–3.53 Å, Ti–Sr 1.3 per nm² at 3.82 Å", "structure": {"cell_A": [[3.896, 7.792, 0.0], [-7.792, 3.896, 0.0], [0.0, 0.0, 44.8]], "symbols": "O Sr Ti O O Sr O O O Ti Sr O O Sr Ti O O Sr O O O Ti Sr O O Sr Ti O O Sr O O O Ti Sr O O Sr Ti O O Sr O O O Ti Sr O O Sr Ti O O Sr O O O Ti Sr O O Sr Ti O O Sr O O O Ti Sr O O Sr Ti O O Sr O O O Ti Sr O O Sr Ti O O Sr O O O Ti Sr O O Sr Ti O O Sr O O O Ti Sr O O Sr Ti O O Sr O O O Ti Sr O Ti Tc Ti Tc Ti Tc Ti Tc Ti Tc Ti Tc Ti Tc Ti Tc Ti Tc Ti Tc Ti Tc Ti Tc Ti Tc Ti Tc Ti Tc Ti Tc Ti Tc Ti Tc Ti Tc Ti Tc Ti Tc Ti Tc Ti Tc Ti Tc Ti Tc Ti Tc Ti Tc Ti Tc Ti Tc Ti Tc Ti Tc Ti Tc", "substrate_atoms": 120, "positions_from_the_learned_potential_A": [[-0.0, 7.79, 6.96], [-1.94, 5.85, 7.16], [-3.89, 3.9, 8.86], [-0.0, 5.84, 8.9], [-1.95, 7.79, 8.9], [-1.94, 5.85, 10.89], [-3.9, 3.89, 10.87], [-3.9, 5.84, 12.81], [-1.95, 3.9, 12.81], [-3.9, 3.9, 12.84], [-1.95, 5.84, 14.61], [-3.9, 3.9, 14.8], [-1.95, 5.84, 17.08], [-3.9, 3.9, 17.27], [-1.95, 5.84, 19.04], [-1.95, 7.79, 19.07], [-0.0, 5.84, 19.07], [-3.89, 3.89, 21.01], [-1.94, 5.83, 21.04], [-1.97, 3.89, 23.04], [-3.92, 5.87, 22.96], [-1.96, 5.85, 22.99], [-3.98, 3.95, 24.72], [-2.08, 5.93, 24.91], [-3.9, 3.89, 6.96], [-1.94, 9.74, 7.16], [-3.89, 7.79, 8.86], [-0.0, 9.74, 8.9], [-5.85, 3.89, 8.9], [-1.94, 9.74, 10.89], [-3.9, 7.79, 10.87], [-3.9, 9.74, 12.81], [-1.95, 7.79, 12.81], [-3.9, 7.79, 12.84], [-1.95, 9.74, 14.61], [-3.9, 7.79, 14.8], [-1.95, 9.74, 17.08], [-3.9, 7.79, 17.27], [-1.95, 9.74, 19.04], [-5.84, 3.9, 19.07], [-0.0, 9.74, 19.07], [-3.9, 7.79, 21.01], [-1.92, 9.74, 21.03], [-1.93, 7.81, 22.98], [-3.87, 9.73, 22.93], [-1.94, 9.74, 22.97], [-3.93, 7.85, 24.78], [-1.94, 9.86, 24.97], [-3.9, 7.79, 6.96], [-5.84, 5.85, 7.16], [-7.79, 3.9, 8.86], [-3.9, 5.84, 8.9], [1.95, 3.89, 8.9], [-5.84, 5.85, 10.89], [3.89, 7.79, 10.87], [0.0, 1.95, 12.81], [-5.84, 3.9, 12.81], [0.0, 0.0, 12.84], [-5.84, 5.84, 14.61], [-7.79, 3.9, 14.8], [-5.84, 5.84, 17.08], [0.0, 0.0, 17.27], [-5.84, 5.84, 19.04], [1.95, 3.9, 19.07], [-3.9, 5.84, 19.07], [0.0, 0.0, 21.01], [-5.85, 5.88, 21.03], [-5.84, 3.91, 22.93], [-0.01, 1.96, 22.94], [-5.85, 5.86, 22.97], [-7.74, 3.9, 24.73], [-5.94, 5.82, 25.01], [3.89, 7.79, 6.96], [1.96, 5.85, 7.16], [0.01, 3.9, 8.86], [-3.9, 9.74, 8.9], [1.95, 7.79, 8.9], [1.95, 5.85, 10.89], [-0.0, 3.89, 10.87], [0.0, 5.84, 12.81], [-5.84, 7.79, 12.81], [0.0, 3.9, 12.84], [1.95, 5.84, 14.61], [0.0, 3.9, 14.8], [1.95, 5.84, 17.08], [0.0, 3.9, 17.27], [1.95, 5.84, 19.04], [1.95, 7.79, 19.07], [-3.9, 9.74, 19.07], [-0.01, 3.89, 21.01], [1.94, 5.8, 21.03], [1.95, 3.9, 23.03], [0.0, 5.81, 23.05], [1.96, 5.84, 22.97], [-0.05, 3.79, 24.75], [2.13, 5.93, 24.95], [-0.0, 3.89, 6.96], [-1.94, 1.95, 7.16], [0.01, 7.79, 8.86], [-0.0, 1.95, 8.9], [-1.95, 3.89, 8.9], [-1.94, 1.95, 10.89], [-0.0, 7.79, 10.87], [-3.9, 1.95, 12.81], [1.95, 7.79, 12.81], [0.0, 7.79, 12.84], [-1.95, 1.95, 14.61], [0.0, 7.79, 14.8], [-1.95, 1.95, 17.08], [0.0, 7.79, 17.27], [-1.95, 1.95, 19.04], [-1.95, 3.9, 19.07], [-0.0, 1.95, 19.07], [0.0, 7.8, 21.0], [-1.96, 1.97, 21.03], [1.94, 7.77, 22.89], [-3.89, 1.95, 23.0], [-1.96, 1.93, 22.99], [0.07, 7.74, 24.69], [-1.88, 1.75, 24.94], [-4.53, 4.81, 37.84], [-2.58, 3.84, 36.55], [-4.53, 4.81, 34.92], [-2.58, 3.84, 33.42], [-4.55, 4.81, 31.84], [-2.59, 3.82, 30.36], [-4.57, 4.77, 28.61], [-2.37, 3.74, 27.43], [-2.58, 8.71, 37.84], [-0.63, 7.74, 36.55], [-2.58, 8.71, 34.92], [-0.63, 7.73, 33.42], [-2.61, 8.72, 31.86], [-0.65, 7.78, 30.39], [-2.78, 8.7, 28.78], [-0.78, 7.9, 27.52], [-3.55, 1.89, 37.84], [-1.61, 0.92, 36.55], [-3.56, 1.89, 34.92], [-1.61, 0.92, 33.42], [-3.57, 1.91, 31.91], [-1.56, 0.96, 30.31], [-3.59, 1.95, 28.96], [-1.87, 1.48, 27.03], [-0.63, 2.86, 37.84], [-6.48, 5.79, 36.55], [-0.63, 2.87, 34.92], [-6.48, 5.79, 33.42], [-0.62, 2.85, 31.88], [-6.43, 5.75, 30.22], [-0.48, 2.84, 28.83], [-6.29, 5.81, 27.11], [-1.6, 5.79, 37.84], [0.34, 4.81, 36.55], [-1.61, 5.79, 34.92], [0.34, 4.81, 33.42], [-1.61, 5.78, 31.95], [0.4, 4.8, 30.39], [-1.54, 5.76, 29.13], [0.3, 5.1, 27.49], [1.32, 6.76, 37.84], [-4.53, 9.68, 36.55], [1.31, 6.76, 34.92], [-4.53, 9.68, 33.42], [1.33, 6.77, 31.9], [-4.57, 9.71, 30.22], [1.31, 6.95, 28.92], [2.42, 5.84, 27.0], [-7.45, 3.84, 37.84], [-5.5, 2.86, 36.55], [-7.45, 3.84, 34.92], [-5.5, 2.86, 33.42], [-7.45, 3.84, 31.81], [-5.57, 2.87, 30.23], [-7.47, 3.86, 28.51], [-1.61, 10.04, 27.0], [-5.5, 7.73, 37.84], [-3.55, 6.76, 36.55], [-5.5, 7.74, 34.92], [-3.56, 6.76, 33.42], [-5.5, 7.73, 31.84], [-3.57, 6.74, 30.3], [-5.48, 7.66, 28.68], [-2.43, 6.09, 26.87]], "relaxed_positions_A": [[-0.0, 7.79, 6.96], [-1.94, 5.85, 7.16], [-3.89, 3.9, 8.86], [-0.0, 5.84, 8.9], [-1.95, 7.79, 8.9], [-1.94, 5.85, 10.89], [-3.9, 3.89, 10.87], [-3.9, 5.84, 12.81], [-1.95, 3.9, 12.81], [-3.9, 3.9, 12.84], [-1.95, 5.84, 14.61], [-3.9, 3.9, 14.8], [-1.95, 5.84, 17.08], [-3.9, 3.9, 17.27], [-1.95, 5.84, 19.04], [-1.95, 7.79, 19.07], [0.0, 5.84, 19.07], [-3.89, 3.9, 21.02], [-1.93, 5.84, 21.05], [-1.96, 3.89, 23.04], [-3.92, 5.86, 22.93], [-1.96, 5.85, 23.01], [-3.97, 3.94, 24.73], [-2.14, 5.91, 24.93], [-3.9, 3.89, 6.96], [-1.94, 9.74, 7.16], [-3.89, 7.79, 8.86], [-0.0, 9.74, 8.9], [-5.85, 3.89, 8.9], [-1.94, 9.74, 10.89], [-3.9, 7.79, 10.87], [-3.9, 9.74, 12.81], [-1.95, 7.79, 12.81], [-3.9, 7.79, 12.84], [-1.95, 9.74, 14.61], [-3.9, 7.79, 14.8], [-1.95, 9.74, 17.08], [-3.9, 7.79, 17.27], [-1.95, 9.74, 19.04], [-5.84, 3.9, 19.07], [0.0, 9.74, 19.07], [-3.9, 7.79, 21.01], [-1.92, 9.73, 21.02], [-1.92, 7.81, 23.0], [-3.88, 9.73, 22.91], [-1.94, 9.74, 22.97], [-3.94, 7.84, 24.74], [-1.93, 9.89, 24.96], [-3.9, 7.79, 6.96], [-5.84, 5.85, 7.16], [-7.79, 3.9, 8.86], [-3.9, 5.84, 8.9], [1.95, 3.89, 8.9], [-5.84, 5.85, 10.89], [3.89, 7.79, 10.87], [0.0, 1.95, 12.81], [-5.84, 3.9, 12.81], [0.0, 0.0, 12.84], [-5.84, 5.84, 14.61], [-7.79, 3.9, 14.8], [-5.84, 5.84, 17.08], [0.0, 0.0, 17.27], [-5.84, 5.84, 19.04], [1.95, 3.9, 19.07], [-3.9, 5.84, 19.07], [0.0, 0.01, 21.01], [-5.86, 5.87, 21.01], [-5.84, 3.91, 22.91], [-0.01, 1.95, 22.92], [-5.85, 5.85, 22.97], [-7.75, 3.9, 24.73], [-5.94, 5.8, 24.97], [3.89, 7.79, 6.96], [1.96, 5.85, 7.16], [0.01, 3.9, 8.86], [-3.9, 9.74, 8.9], [1.95, 7.79, 8.9], [1.95, 5.85, 10.89], [-0.0, 3.89, 10.87], [0.0, 5.84, 12.81], [-5.84, 7.79, 12.81], [0.0, 3.9, 12.84], [1.95, 5.84, 14.61], [0.0, 3.9, 14.8], [1.95, 5.84, 17.08], [0.0, 3.9, 17.27], [1.95, 5.84, 19.04], [1.95, 7.79, 19.07], [-3.9, 9.74, 19.07], [-0.01, 3.89, 21.02], [1.92, 5.81, 21.03], [1.94, 3.9, 23.01], [0.0, 5.82, 23.08], [1.96, 5.84, 22.98], [-0.03, 3.78, 24.78], [2.16, 5.91, 24.96], [-0.0, 3.89, 6.96], [-1.94, 1.95, 7.16], [0.01, 7.79, 8.86], [-0.0, 1.95, 8.9], [-1.95, 3.89, 8.9], [-1.94, 1.95, 10.89], [-0.0, 7.79, 10.87], [-3.9, 1.95, 12.81], [1.95, 7.79, 12.81], [0.0, 7.79, 12.84], [-1.95, 1.95, 14.61], [0.0, 7.79, 14.8], [-1.95, 1.95, 17.08], [0.0, 7.79, 17.27], [-1.95, 1.95, 19.04], [-1.95, 3.9, 19.07], [0.0, 1.95, 19.07], [-0.0, 7.79, 21.01], [-1.96, 1.97, 21.02], [1.94, 7.77, 22.89], [-3.89, 1.95, 22.98], [-1.95, 1.93, 22.98], [0.07, 7.78, 24.71], [-1.88, 1.75, 24.94], [-4.52, 4.82, 37.84], [-2.57, 3.84, 36.55], [-4.52, 4.82, 34.92], [-2.58, 3.84, 33.42], [-4.54, 4.82, 31.82], [-2.57, 3.81, 30.36], [-4.6, 4.77, 28.64], [-2.37, 3.74, 27.43], [-2.57, 8.71, 37.84], [-0.63, 7.74, 36.55], [-2.58, 8.71, 34.92], [-0.63, 7.74, 33.42], [-2.6, 8.72, 31.84], [-0.66, 7.79, 30.36], [-2.79, 8.71, 28.76], [-0.81, 7.88, 27.53], [-3.55, 1.89, 37.84], [-1.6, 0.92, 36.55], [-3.55, 1.9, 34.92], [-1.6, 0.92, 33.42], [-3.56, 1.91, 31.9], [-1.56, 0.95, 30.3], [-3.57, 1.95, 28.94], [-1.85, 1.45, 27.07], [-0.62, 2.87, 37.84], [-6.47, 5.79, 36.55], [-0.63, 2.87, 34.92], [-6.47, 5.79, 33.42], [-0.6, 2.85, 31.86], [-6.44, 5.76, 30.24], [-0.47, 2.83, 28.79], [-6.3, 5.74, 27.11], [-1.6, 5.79, 37.84], [0.35, 4.82, 36.55], [-1.6, 5.79, 34.92], [0.35, 4.82, 33.42], [-1.6, 5.79, 31.94], [0.42, 4.8, 30.35], [-1.55, 5.73, 29.09], [0.34, 5.16, 27.47], [1.32, 6.76, 37.84], [-4.52, 9.69, 36.55], [1.32, 6.77, 34.92], [-4.52, 9.69, 33.42], [1.33, 6.77, 31.88], [-4.56, 9.7, 30.23], [1.33, 6.93, 28.89], [2.56, 5.8, 27.01], [-7.44, 3.84, 37.84], [-5.5, 2.87, 36.55], [-7.45, 3.84, 34.92], [-5.5, 2.87, 33.42], [-7.44, 3.83, 31.81], [-5.56, 2.87, 30.24], [-7.46, 3.85, 28.54], [-1.6, 10.08, 27.01], [-5.49, 7.74, 37.84], [-3.55, 6.77, 36.55], [-5.5, 7.74, 34.92], [-3.55, 6.76, 33.42], [-5.49, 7.73, 31.83], [-3.56, 6.74, 30.28], [-5.46, 7.61, 28.63], [-2.57, 6.19, 26.93]], "largest_force_eV_per_A": 0.013}, "notes_on_the_results": {"warnings": ["The Fermi level has reached r²SCAN's own conduction band, whose carriers hold it back, so the barriers are less sure. The edges are read just behind the relaxed atoms."]}, "run_times": ["structure search with the learned potential PET-MAD and D3 (184 atoms): 337 s on 16 vCPUs (AMD EPYC).", "r²SCAN+rVV10 potentials and edges of a bulk crystal in our DFT code (12 atoms): 9 s on 16 vCPUs (AMD EPYC).", "HSE06 band edges of a bulk crystal in our DFT code (12 atoms): 14 s on 16 vCPUs (AMD EPYC).", "r²SCAN+rVV10 relaxation of a slab in our DFT code, 5 runs (64 to 184 atoms): 101 to 1,524 s each on 16 vCPUs (Intel Xeon).", "r²SCAN+rVV10 single point of a slab in our DFT code, 2 runs (184 atoms): 226 to 237 s each on 60 vCPUs (AMD EPYC).", "r²SCAN+rVV10 single point of a slab in our DFT code, 3 runs (64 to 120 atoms): 42 to 226 s each on 16 vCPUs (Intel Xeon)."]}